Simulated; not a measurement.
{"material": "P6₃/mmc Sm(0001) on Fdd2 Ag₂O₃(010)", "family": "metals on semiconductors and insulators", "design": {"substrate": "Ag2O3", "film": "Sm", "fit": 1}, "method": "Our DFT code. r²SCAN+rVV10 with PAW at 480 eV and a dipole correction, on two stoichiometric slabs that meet at one interface, in vacuum. A metal's slab is about 12 Å thick, and another's about 18 to 22 Å, or less in the densest crystals. The learned potential PET-MAD, with D3, thins the strained film, relaxes each slab's far face, and searches the placings of a few stored endings. It moves a magnetic metal, and some other magnets, only as a whole, and those thin as a usual metal does. For up to three pairs of endings, DFT then relaxes up to 6 Å on each side of the interface, with the rest of the film rigid, and the same atoms of each slab alone. The values are those of the pair with the highest work of separation less the cost of its two cuts, which is the potential's less what the bare slabs gain in DFT. Band edges are the unstrained bulk crystals' in HSE06, plus spin–orbit shifts from r²SCAN in VASP where an element is as heavy as Cu (in a magnet, only with Se, Br, Te or I). They are lined up by the atoms' potentials in each slab's middle, and followed to the interface along any field there. Where a metal's carriers enter r²SCAN's own bands, they are read just behind the relaxed atoms. The crystals were relaxed once beforehand in VASP's r²SCAN+rVV10, and PET-MAD ranked their faces.", "check_against_measurements": {"summary": "The barriers were compared with published measurements on 249 pairs, whatever face was measured and with a pair's two barriers related by its measured gap, and were 0.45 eV off for electrons and 0.53 for holes (root mean square), with the largest misses on wide gaps. Their differences between two substrates under one metal beat predicting none, though for electrons only narrowly without the gaps of over 5 eV, but those between two metals on one substrate didn't: they were 0.44 eV off against 0.38, though 70% of those measured at 0.2 eV or more had the right sign. The works were compared with those of 62 pairs, mostly from liquid drops on ceramics or glass and then raised by 28% (the median by which the solid metals' calculated surface energies exceed their liquids' measured surface tensions), and were 0.76 J/m² too high on average, most of all on nitrides, SiC and diamond, and their differences were worse than predicting none (1.04 against 0.54 J/m²). The dipole is unchecked. Where two metals' barriers were calculated to differ by 0.65 eV or more, the measured difference was typically a third of that, so a ranking of metals is the calculation's, and may not hold in real contacts. The 25 electron barriers that were calculated at 0.6 eV or less, with 1.5 eV or more for holes, were 0.5 eV too low on average. About a fifth of the library was added after this comparison: most of its magnets, ordered alloys and semimetals, every crystal of over 24 atoms, and those with Pr, Nd or a noble gas. Eleven electron barriers with those metals, seven of them Cr's, were then 0.77 eV off, or 0.43 without Cr on BN, which was 2.2 eV too low. Three more were stopped unfinished.", "properties": {"electron barrier": {"bar": "missed, with an error in a change of substrate of 0.63 eV, against a bar of 0.40 and 1.31 for predicting no change", "least_change_taken_as_resolved": "0.65 eV"}, "hole barrier": {"bar": "missed, with an error in a change of substrate of 0.80 eV, against a bar of 0.40 and 1.71 for predicting no change", "least_change_taken_as_resolved": "0.8 eV"}}, "failed": {"a barrier's change between two metals on one substrate": "an error of 0.44 eV, against a bar of 0.40 and 0.38 for predicting no change", "work of separation": "an error in a change of 1.04 J/m², against a bar of 0.45 and 0.54 for predicting no change"}}, "known_limit": "Against measurements of liquid metals on crystals with a gap, this method's works of separation did worse than predicting no change. They are those of ideal, clean faces, and can be many times the measured ones, above all on diamond, SiC and nitrides. Where our DFT code holds a lanthanide's 4f shell in the core, it uses pslibrary's PAW files with an added f projector. That projector was set by agreement with VASP, so a repeat in VASP isn't wholly independent. Our DFT code often warns that a k-mesh, which is shifted off Γ, lacks the crystal's symmetry. For 107 bulk crystals with that warning, the HSE06 gaps were within 0.1 eV of VASP's. Its effect on the slabs is untested.", "no_result": "In the learned potential PET-MAD the two crystals' atoms mix at once, so the search found no abrupt interface.", "run_times": ["r²SCAN+rVV10 potentials and edges of a bulk crystal in our DFT code (10 atoms): 10 s on 16 vCPUs (Intel Xeon).", "HSE06 band edges of a bulk crystal in our DFT code (10 atoms): 29 s on 16 vCPUs (Intel Xeon)."]}